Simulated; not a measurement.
{"series": "Adsorption of Ru(EtCp)2 on β-Si₃N₄(0001)", "what_changes": "how the surface is ended", "about": "These values are gathered from the members' own records, and the series may have further members that aren't given here. A pair of members is compared in the methods that have both. The methods disagree on it if two put it in opposite orders, each by more than any stated margin, and it's otherwise too close to tell if one is within that margin. Signs are counted likewise. A percentage is null where the mean size is within the margin. Agreement between methods doesn't show that they're right.", "quantities": [{"quantity": "adsorption energy, in eV", "methods_and_checks": ["Plane-wave PAW DFT, with one adsorbate in a periodic slab's cell. A learned potential proposed the poses, r²SCAN+rVV10 relaxed the best, and the other functionals took its lowest structure, which they relaxed again on metals and left as it was elsewhere, so another form may be lower in them. Each value is for the lowest structure found in which the adsorbate stays whole, counted from the clean slab and the free adsorbate, and is negative for binding. A member that reacted in every start, or in effect in its lowest structure, is missing. Reactions weren't searched for and no barrier was calculated, so a member with no remark on a lower product may be only metastable too. Members can also differ in their cell, as each one's coverage shows, and unlike surfaces in their slab's thickness and in how fully they're ended."], "members": [{"member": "bare β-Si₃N₄(0001)", "note": "0.7 per nm²; Ru bonded to the surface's Si at 2.36 Å, with 3 Ru–C bonds much stretched; counted from a metastable form of the clean slab; its class is unchecked against measurements; its own record has a doubt", "r²SCAN+rVV10": -3.57, "rev-vdW-DF2": -3.37, "RPBE-D3": -3.26, "HSE06-D3": -3.76, "ωB97M-V": -3.42}, {"member": "β-Si₃N₄(0001) with 6.0 F and 6.0 NH per nm²", "note": "0.7 per nm²; no bond to the surface; its class is unchecked against measurements", "r²SCAN+rVV10": -0.74, "rev-vdW-DF2": -0.62, "RPBE-D3": -0.68, "HSE06-D3": -0.81, "ωB97M-V": -0.81}, {"member": "β-Si₃N₄(0001) with 6.0 NH₂ and 6.0 NH per nm²", "note": "0.7 per nm²; no bond to the surface; its class is unchecked against measurements", "r²SCAN+rVV10": -0.78, "rev-vdW-DF2": -0.68, "RPBE-D3": -0.8, "HSE06-D3": -0.88, "ωB97M-V": -0.85}, {"member": "β-Si₃N₄(0001) with 6.0 OH and 6.0 NH per nm²", "note": "0.7 per nm²; no bond to the surface; counted from a metastable form of the clean slab; its class is unchecked against measurements", "r²SCAN+rVV10": -0.85, "rev-vdW-DF2": -0.73, "RPBE-D3": -0.77, "HSE06-D3": -0.91, "ωB97M-V": -0.92}], "agreement": {"margin": 0.05, "all methods": {"on_each_member's_sign": {"agree": 4, "disagree": 0}, "on_each_pair's_order": {"agree": 4, "disagree": 0, "too_close_to_tell": 2}}, "rev-vdW-DF2 against r²SCAN+rVV10": {"on_each_member's_sign": {"agree": 4, "disagree": 0}, "on_each_pair's_order": {"agree": 4, "disagree": 0, "too_close_to_tell": 2}, "mean_difference": 0.135, "mean_absolute_difference_as_percent_of_the_mean_size": 9.1, "mean_absolute_difference_in_changes_between_members_as_percent_of_their_mean_size": 3.5}, "RPBE-D3 against r²SCAN+rVV10": {"on_each_member's_sign": {"agree": 4, "disagree": 0}, "on_each_pair's_order": {"agree": 4, "disagree": 0, "too_close_to_tell": 2}, "mean_difference": 0.107, "mean_absolute_difference_as_percent_of_the_mean_size": 7.9, "mean_absolute_difference_in_changes_between_members_as_percent_of_their_mean_size": 11.8}, "HSE06-D3 against r²SCAN+rVV10": {"on_each_member's_sign": {"agree": 4, "disagree": 0}, "on_each_pair's_order": {"agree": 4, "disagree": 0, "too_close_to_tell": 2}, "mean_difference": -0.105, "mean_absolute_difference_as_percent_of_the_mean_size": 7.1, "mean_absolute_difference_in_changes_between_members_as_percent_of_their_mean_size": 4.9}, "ωB97M-V against r²SCAN+rVV10": {"on_each_member's_sign": {"agree": 4, "disagree": 0}, "on_each_pair's_order": {"agree": 5, "disagree": 0, "too_close_to_tell": 1}, "mean_difference": -0.015, "mean_absolute_difference_as_percent_of_the_mean_size": 6.1, "mean_absolute_difference_in_changes_between_members_as_percent_of_their_mean_size": 7.7}}}]}